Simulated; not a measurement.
{"material": "Fm-3m BaS(100) on R-3m NaTmS₂(10-14)", "family": "junctions of semiconductors and insulators", "design": {"substrate": "NaTmS2", "film": "BaS", "fit": 1}, "method": "One abrupt interface between two stoichiometric slabs in vacuum, at 0 K, with the film strained to the substrate. Indices are on the axes of each space group's standard setting. Each crystal was relaxed beforehand in r²SCAN+rVV10 in VASP. The learned potential PET-MAD ranked its faces and endings, and with D3 chose the arrangement, and but for magnetic metals and some other magnets set the film's thinning and inner displacements and each slab's far face, which DFT holds as they are. r²SCAN+rVV10 in our DFT code (PAW, 480 eV, dipole correction) relaxed up to 6 Å on each side of the interface, and the same atoms of each slab alone, for up to three pairs of endings. The values are those of the pair with the highest work of separation less the cost of its two cuts, which is the potential's less what the bare slabs gain in DFT. Band edges are those of the unstrained bulk crystals in HSE06, plus any spin–orbit shift from r²SCAN in VASP, lined up by the atoms' potentials in each slab's middle, and followed to the interface along any field there.", "check_against_measurements": {"summary": "The valence offsets were compared with published measurements on 103 pairs, whatever face was measured, and the conduction offsets on 40, many of them derived from measured gaps. They were 0.91 and 0.93 eV off (root mean square). Half of the valence offsets were within 0.38 eV, but 19 missed by over 1 eV, and the worst by 3.9 eV. Sorted afterwards, those with a face that is said to be made neutral by a partly filled plane, or with a warning of a field, did no better than predicting no change, and those with a gap of over 6 eV were about 1.2 eV off. The work and the dipole are unchecked. About a fifth of the library was added after this comparison: most of its magnets, ordered alloys and semimetals, every crystal of over 24 atoms, and those with Pr, Nd or a noble gas.", "properties": {"valence offset": {"bar": "missed, with a mean error in a change of 0.92 eV, against a bar of 0.35 and 1.76 for predicting no change", "least_change_taken_as_resolved": "0.95 eV"}, "conduction offset": {"bar": "missed, with a mean error in a change of 0.70 eV, against a bar of 0.35 and 1.42 for predicting no change", "least_change_taken_as_resolved": "0.95 eV"}}}, "known_limit": "Where our DFT code holds a lanthanide's 4f shell in the core, it uses pslibrary's PAW files with an added f projector. That projector was set by agreement with VASP, so a repeat in VASP isn't wholly independent. Our DFT code often warns that a k-mesh, which is shifted off Γ, lacks the crystal's symmetry. For 107 bulk crystals with that warning, the HSE06 gaps were within 0.1 eV of VASP's. Its effect on the slabs is untested.", "warnings": ["The 4f electrons of Tm are held in the core, as for a trivalent atom, by pslibrary's PAW files with an added f projector that was set by agreement with VASP.", "Nothing tests how far the two crystals would react in time, or whether this interface could be grown. Other faces, endings or oxygen contents can give very different values."], "substrate": {"formula": "NaTmS2", "space_group": "R-3m", "lattice_lengths_A": [3.896, 3.896, 19.649], "face": "(10-14)", "cells_in_the_ending": 1, "outer_planes_before_relaxing": "NaTmS₂, NaTmS₂ at 2.9 Å", "on_the_relaxed_bare_face": "each element's outermost atom lies at a depth of 0.0 Å for S, 0.1 Å for Na and 0.3 Å for Tm", "hse06_gap_eV": 3.17, "r2scan_rvv10_gap_without_spin_orbit_coupling_eV": 2.67, "spin_orbit_coupling_included": true, "bare_ionisation_energy_eV": 5.76, "bare_electron_affinity_eV": 2.6}, "film": {"formula": "BaS", "space_group": "Fm-3m", "lattice_lengths_A": [6.388, 6.388, 6.388], "face": "(100)", "cells_in_the_ending": 1, "outer_planes_before_relaxing": "BaS, BaS at 3.2 Å", "on_the_relaxed_bare_face": "each element's outermost atom lies at a depth of 0.0 Å for Ba and 0.0 Å for S", "note": "The lattice lengths are the unstrained crystal's, and the bare levels the strained film's.", "hse06_gap_eV": 3.07, "r2scan_rvv10_gap_without_spin_orbit_coupling_eV": 2.5, "spin_orbit_coupling_included": true, "bare_ionisation_energy_eV": 4.73, "bare_electron_affinity_eV": 1.67}, "fit": "8 cells of BaS(100) on 5 of NaTmS₂(10-14), with [011] along [3-2-1-1], in 154.8 Å² and 236 atoms; the film is strained by −1.7% and −3.6% in the plane and +1.2% along its normal", "values": {"valence_offset_eV": 0.32, "conduction_offset_eV": 0.22, "work_of_separation_J_per_m2": 0.42, "shortest_distance_across_A": 2.95, "interface_dipole_eV": -0.71, "alignment": "staggered (type II), with the lower conduction edge in NaTmS₂ and the higher valence edge in BaS"}, "standard_errors": {}, "definitions": {"valence_offset_eV": "The film's valence edge less the substrate's.", "conduction_offset_eV": "The film's conduction edge less the substrate's.", "work_of_separation_J_per_m2": "The energy to part the interface into two relaxed slabs, with the film still strained.", "shortest_distance_across_A": "The shortest distance between an atom of the substrate and one of the film.", "interface_dipole_eV": "How far joining raises the film's levels against the substrate's, from where a common vacuum level puts them."}, "search": ["the learned potential PET-MAD, with D3's dispersion, relaxed 32 placings, and has a work of separation of 0.49 J/m² for this one", "NaTmS₂ ends, before relaxing and in one cell of its face, in NaTmS₂, NaTmS₂ at 2.9 Å", "BaS ends, before relaxing and in one cell of its face, in BaS, BaS at 3.2 Å", "the potential has no spin, and was given Y in place of Tm"], "other_endings": [], "bonding": "shortest distance across 2.95 Å (S–Tm, the film's atom first); contacts within 1.17 times their covalent radii and 0.7 Å of both atoms' shortest: S–Tm 2.6 per nm² at 2.95–3.30 Å, Ba–S 5.2 per nm² at 3.16–3.72 Å, Ba–Na 3.2 per nm² at 3.42–3.84 Å, Ba–Tm 1.3 per nm² at 3.60–3.89 Å", "structure": {"cell_A": [[3.896, 7.946, 0.0], [-15.584, 7.946, 0.0], [0.0, 0.0, 50.4]], "symbols": "S Na Tm S S Na Tm S S Na Tm S S Na Tm S S Na Tm S S Na Tm S S Na Tm S S Na Tm S S Na Tm S S Na Tm S S Na Tm S S Na Tm S S Na Tm S S Na Tm S S Na Tm S S Na Tm S S Na Tm S S Na Tm S S Na Tm S S Na Tm S S Na Tm S S Na Tm S S Na Tm S S Na Tm S S Na Tm S S Na Tm S S Na Tm S S Na Tm S S Na Tm S S Na Tm S S Na Tm S S Na Tm S S Na Tm S S Na Tm S S Na Tm S Ba S Ba S Ba S Ba S Ba S Ba S Ba S Ba S Ba S Ba S Ba S Ba S Ba S Ba S Ba S Ba S Ba S Ba S Ba S Ba S Ba S Ba S Ba S Ba S Ba S Ba S Ba S Ba S Ba S Ba S Ba S Ba S Ba S Ba S Ba S Ba S Ba S Ba S Ba S Ba S Ba S Ba S Ba S Ba S Ba S Ba S Ba S Ba S", "substrate_atoms": 140, "positions_from_the_learned_potential_A": [[-9.74, 14.39, 7.05], [-11.69, 12.32, 7.18], [-11.69, 8.22, 7.34], [-9.74, 10.15, 7.26], [-11.69, 8.38, 9.99], [-9.74, 14.24, 9.99], [-9.74, 10.31, 9.99], [-7.79, 12.18, 10.08], [-9.74, 10.36, 12.76], [-11.69, 8.25, 12.84], [-11.69, 12.22, 12.84], [-9.74, 14.09, 12.93], [-11.69, 12.27, 15.54], [-9.74, 10.16, 15.62], [-9.74, 14.13, 15.62], [-7.79, 8.05, 15.71], [-9.74, 14.18, 18.32], [-11.69, 12.07, 18.41], [-11.69, 8.1, 18.41], [-9.74, 9.96, 18.49], [-11.64, 8.14, 21.15], [-9.72, 14.06, 21.17], [-9.69, 10.04, 21.22], [-7.81, 11.99, 21.34], [-9.74, 10.26, 24.0], [-11.49, 8.06, 23.96], [-11.69, 12.12, 23.65], [-9.86, 14.04, 24.03], [-9.74, 6.44, 7.05], [-7.79, 12.32, 7.18], [-7.79, 8.22, 7.34], [-5.84, 10.15, 7.26], [-7.79, 8.38, 9.99], [-9.74, 6.29, 9.99], [-5.84, 10.31, 9.99], [-7.79, 4.24, 10.08], [-5.84, 10.36, 12.76], [-7.79, 8.25, 12.84], [-7.79, 12.22, 12.84], [-9.74, 6.14, 12.93], [-7.79, 12.27, 15.54], [-5.84, 10.16, 15.62], [-9.74, 6.19, 15.62], [-3.9, 8.05, 15.71], [-9.74, 6.23, 18.32], [-7.79, 12.07, 18.41], [-7.79, 8.1, 18.41], [-5.84, 9.96, 18.49], [-7.79, 8.13, 21.17], [-9.72, 6.06, 21.25], [-5.87, 10.06, 21.26], [-3.92, 11.92, 21.43], [-6.04, 10.06, 24.0], [-7.69, 7.81, 23.97], [-7.92, 12.24, 24.09], [-9.72, 5.93, 24.2], [-5.84, 6.44, 7.05], [-7.79, 4.38, 7.18], [-3.9, 8.22, 7.34], [-1.95, 10.15, 7.26], [-3.9, 8.38, 9.99], [-5.84, 6.29, 9.99], [-1.95, 10.31, 9.99], [-3.9, 4.24, 10.08], [-1.95, 10.36, 12.76], [-3.9, 8.25, 12.84], [-7.79, 4.28, 12.84], [-5.84, 6.14, 12.93], [-7.79, 4.32, 15.54], [-1.95, 10.16, 15.62], [-5.84, 6.19, 15.62], [-0.0, 8.05, 15.71], [-5.84, 6.23, 18.32], [-7.79, 4.13, 18.41], [-3.9, 8.1, 18.41], [-1.95, 9.96, 18.49], [-3.91, 8.15, 21.14], [-5.85, 6.03, 21.29], [-1.96, 10.07, 21.28], [-3.87, 4.0, 21.4], [-1.96, 10.1, 24.05], [-3.87, 7.86, 23.75], [-4.01, 11.85, 24.21], [-5.82, 5.77, 24.35], [1.95, 6.44, 7.05], [0.0, 4.38, 7.18], [0.0, 0.28, 7.34], [-13.64, 10.15, 7.26], [0.0, 0.43, 9.99], [1.95, 6.29, 9.99], [-13.64, 10.31, 9.99], [-11.69, 12.18, 10.08], [-13.64, 10.36, 12.76], [0.0, 0.3, 12.84], [0.0, 4.28, 12.84], [1.95, 6.14, 12.93], [0.0, 4.32, 15.54], [-13.64, 10.16, 15.62], [1.95, 6.19, 15.62], [-11.69, 8.05, 15.71], [1.95, 6.23, 18.32], [0.0, 4.13, 18.41], [0.0, 0.15, 18.41], [-13.64, 9.96, 18.49], [-0.04, 0.16, 21.16], [1.86, 6.06, 21.22], [-13.65, 9.96, 21.21], [-11.71, 11.94, 21.1], [-13.46, 10.01, 23.93], [3.71, 7.91, 23.94], [0.13, 3.88, 24.18], [1.92, 5.81, 24.24], [-1.95, 6.44, 7.05], [-3.89, 4.38, 7.18], [0.0, 8.22, 7.34], [-1.95, 2.21, 7.26], [0.0, 8.38, 9.99], [-1.95, 6.29, 9.99], [-1.95, 2.36, 9.99], [-0.0, 4.24, 10.08], [-1.95, 2.41, 12.76], [0.0, 8.25, 12.84], [-3.9, 4.28, 12.84], [-1.95, 6.14, 12.93], [-3.9, 4.32, 15.54], [-1.95, 2.22, 15.62], [-1.95, 6.19, 15.62], [-0.0, 0.11, 15.71], [-1.95, 6.23, 18.32], [-3.9, 4.13, 18.41], [-0.0, 8.1, 18.41], [-1.95, 2.02, 18.49], [-0.01, 8.16, 21.17], [-1.89, 6.04, 21.27], [-1.95, 2.09, 21.24], [0.03, 3.91, 21.4], [-1.96, 2.09, 24.08], [-0.05, 8.03, 23.98], [-3.77, 4.16, 24.13], [-1.76, 5.89, 24.15], [-0.96, 9.0, 43.35], [-3.88, 8.01, 43.33], [-3.88, 8.02, 40.17], [-0.96, 9.01, 40.18], [-0.96, 9.01, 36.94], [-3.88, 8.01, 36.94], [-3.88, 8.01, 33.7], [-0.96, 9.01, 33.7], [-0.96, 8.98, 30.51], [-3.88, 8.02, 30.4], [-3.88, 7.97, 27.15], [-0.99, 8.99, 27.44], [2.94, 7.02, 43.35], [0.02, 6.02, 43.33], [0.01, 6.03, 40.17], [2.94, 7.02, 40.18], [2.93, 7.02, 36.94], [0.01, 6.03, 36.94], [0.01, 6.03, 33.7], [2.93, 7.02, 33.7], [2.95, 7.03, 30.5], [0.01, 6.0, 30.46], [-0.0, 6.12, 27.2], [3.01, 7.04, 27.45], [-8.75, 12.98, 43.35], [-11.67, 11.98, 43.33], [-11.67, 11.99, 40.17], [-8.75, 12.98, 40.18], [-8.75, 12.98, 36.94], [-11.68, 11.99, 36.94], [-11.68, 11.99, 33.7], [-8.75, 12.98, 33.7], [-8.75, 12.99, 30.4], [-11.68, 11.98, 30.42], [-11.7, 12.0, 27.27], [-8.63, 12.84, 27.09], [-4.85, 10.99, 43.35], [-7.78, 10.0, 43.33], [-7.78, 10.0, 40.17], [-4.86, 11.0, 40.18], [-4.86, 10.99, 36.94], [-7.78, 10.0, 36.94], [-7.78, 10.0, 33.7], [-4.86, 10.99, 33.7], [-4.85, 10.99, 30.42], [-7.77, 10.04, 30.45], [-7.76, 9.92, 27.2], [-4.75, 11.11, 27.04], [-2.91, 5.03, 43.35], [-5.83, 4.04, 43.33], [-5.83, 4.04, 40.17], [-2.91, 5.04, 40.18], [-2.91, 5.03, 36.94], [-5.83, 4.04, 36.94], [-5.83, 4.04, 33.7], [-2.91, 5.03, 33.7], [-2.91, 5.03, 30.45], [-5.84, 4.04, 30.55], [-5.82, 4.08, 27.43], [-2.97, 4.9, 27.23], [0.99, 3.04, 43.35], [-1.93, 2.05, 43.33], [-1.93, 2.06, 40.17], [0.99, 3.05, 40.18], [0.99, 3.05, 36.94], [-1.94, 2.05, 36.94], [-1.94, 2.05, 33.7], [0.99, 3.05, 33.7], [0.98, 3.04, 30.39], [-1.93, 2.07, 30.54], [-1.98, 1.96, 27.35], [0.83, 3.16, 27.02], [-10.7, 9.0, 43.35], [-13.62, 8.01, 43.33], [-13.62, 8.02, 40.17], [-10.7, 9.01, 40.18], [-10.7, 9.01, 36.94], [-13.62, 8.01, 36.94], [-13.62, 8.01, 33.7], [-10.7, 9.01, 33.7], [-10.71, 9.0, 30.47], [-13.62, 8.02, 30.4], [-13.62, 7.99, 26.99], [-10.77, 9.02, 27.37], [-6.8, 7.02, 43.35], [-9.72, 6.02, 43.33], [-9.73, 6.03, 40.17], [-6.8, 7.02, 40.18], [-6.81, 7.02, 36.94], [-9.73, 6.03, 36.94], [-9.73, 6.03, 33.7], [-6.81, 7.02, 33.7], [-6.81, 7.05, 30.54], [-9.73, 6.0, 30.54], [-9.69, 6.11, 27.35], [-6.8, 7.09, 27.51]], "relaxed_positions_A": [[-9.74, 14.39, 7.05], [-11.69, 12.32, 7.18], [-11.69, 8.22, 7.34], [-9.74, 10.15, 7.26], [-11.69, 8.38, 9.99], [-9.74, 14.24, 9.99], [-9.74, 10.31, 9.99], [-7.79, 12.18, 10.08], [-9.74, 10.36, 12.76], [-11.69, 8.25, 12.84], [-11.69, 12.22, 12.84], [-9.74, 14.09, 12.93], [-11.69, 12.27, 15.54], [-9.74, 10.16, 15.62], [-9.74, 14.13, 15.62], [-7.79, 8.05, 15.71], [-9.74, 14.18, 18.32], [-11.69, 12.07, 18.41], [-11.69, 8.1, 18.41], [-9.74, 9.96, 18.49], [-11.64, 8.15, 21.09], [-9.71, 14.04, 21.14], [-9.69, 10.02, 21.18], [-7.81, 11.93, 21.3], [-9.75, 10.26, 23.93], [-11.47, 8.04, 23.93], [-11.69, 12.06, 23.57], [-9.89, 13.96, 23.96], [-9.74, 6.44, 7.05], [-7.79, 12.32, 7.18], [-7.79, 8.22, 7.34], [-5.84, 10.15, 7.26], [-7.79, 8.38, 9.99], [-9.74, 6.29, 9.99], [-5.84, 10.31, 9.99], [-7.79, 4.24, 10.08], [-5.84, 10.36, 12.76], [-7.79, 8.25, 12.84], [-7.79, 12.22, 12.84], [-9.74, 6.14, 12.93], [-7.79, 12.27, 15.54], [-5.84, 10.16, 15.62], [-9.74, 6.19, 15.62], [-3.9, 8.05, 15.71], [-9.74, 6.23, 18.32], [-7.79, 12.07, 18.41], [-7.79, 8.1, 18.41], [-5.84, 9.96, 18.49], [-7.8, 8.15, 21.12], [-9.72, 6.03, 21.23], [-5.88, 10.05, 21.23], [-3.93, 11.87, 21.4], [-6.05, 10.05, 23.91], [-7.67, 7.76, 23.95], [-7.93, 12.21, 24.03], [-9.72, 5.86, 24.12], [-5.84, 6.44, 7.05], [-7.79, 4.38, 7.18], [-3.9, 8.22, 7.34], [-1.95, 10.15, 7.26], [-3.9, 8.38, 9.99], [-5.84, 6.29, 9.99], [-1.95, 10.31, 9.99], [-3.9, 4.24, 10.08], [-1.95, 10.36, 12.76], [-3.9, 8.25, 12.84], [-7.79, 4.28, 12.84], [-5.84, 6.14, 12.93], [-7.79, 4.32, 15.54], [-1.95, 10.16, 15.62], [-5.84, 6.19, 15.62], [0.0, 8.05, 15.71], [-5.84, 6.23, 18.32], [-7.79, 4.13, 18.41], [-3.9, 8.1, 18.41], [-1.95, 9.96, 18.49], [-3.91, 8.17, 21.08], [-5.86, 6.0, 21.29], [-1.96, 10.05, 21.26], [-3.87, 3.94, 21.36], [-1.97, 10.09, 23.98], [-3.86, 7.83, 23.7], [-4.03, 11.8, 24.14], [-5.82, 5.69, 24.27], [1.95, 6.44, 7.05], [0.0, 4.38, 7.18], [0.0, 0.28, 7.34], [-13.64, 10.15, 7.26], [0.0, 0.43, 9.99], [1.95, 6.29, 9.99], [-13.64, 10.31, 9.99], [-11.69, 12.18, 10.08], [-13.64, 10.36, 12.76], [0.0, 0.3, 12.84], [0.0, 4.28, 12.84], [1.95, 6.14, 12.93], [0.0, 4.32, 15.54], [-13.64, 10.16, 15.62], [1.95, 6.19, 15.62], [-11.69, 8.05, 15.71], [1.95, 6.23, 18.32], [0.0, 4.13, 18.41], [0.0, 0.15, 18.41], [-13.64, 9.96, 18.49], [-0.03, 0.18, 21.1], [1.85, 6.04, 21.22], [-13.65, 9.94, 21.17], [-11.7, 11.88, 21.07], [-13.45, 10.0, 23.85], [3.69, 7.86, 23.93], [0.15, 3.83, 24.1], [1.93, 5.73, 24.17], [-1.95, 6.44, 7.05], [-3.89, 4.38, 7.18], [0.0, 8.22, 7.34], [-1.95, 2.21, 7.26], [0.0, 8.38, 9.99], [-1.95, 6.29, 9.99], [-1.95, 2.36, 9.99], [-0.0, 4.24, 10.08], [-1.95, 2.41, 12.76], [0.0, 8.25, 12.84], [-3.9, 4.28, 12.84], [-1.95, 6.14, 12.93], [-3.9, 4.32, 15.54], [-1.95, 2.22, 15.62], [-1.95, 6.19, 15.62], [0.0, 0.11, 15.71], [-1.95, 6.23, 18.32], [-3.9, 4.13, 18.41], [0.0, 8.1, 18.41], [-1.95, 2.02, 18.49], [-0.01, 8.18, 21.12], [-1.88, 6.02, 21.23], [-1.95, 2.07, 21.21], [0.03, 3.85, 21.36], [-1.95, 2.08, 24.0], [-0.07, 8.01, 23.94], [-3.76, 4.12, 24.05], [-1.75, 5.82, 24.07], [-0.95, 8.99, 43.28], [-3.88, 8.0, 43.26], [-3.88, 8.0, 40.1], [-0.95, 8.99, 40.11], [-0.96, 8.99, 36.87], [-3.88, 8.0, 36.87], [-3.88, 8.0, 33.64], [-0.96, 8.99, 33.64], [-0.95, 8.97, 30.46], [-3.88, 8.01, 30.34], [-3.87, 7.95, 27.12], [-0.98, 8.96, 27.39], [2.94, 7.0, 43.28], [0.02, 6.01, 43.26], [0.02, 6.01, 40.1], [2.94, 7.01, 40.11], [2.94, 7.0, 36.87], [0.02, 6.01, 36.87], [0.02, 6.01, 33.64], [2.94, 7.0, 33.64], [2.95, 7.01, 30.44], [0.02, 5.98, 30.39], [-0.0, 6.09, 27.14], [3.01, 7.02, 27.39], [-8.75, 12.96, 43.28], [-11.67, 11.97, 43.26], [-11.67, 11.97, 40.1], [-8.75, 12.97, 40.11], [-8.75, 12.96, 36.87], [-11.67, 11.97, 36.87], [-11.67, 11.97, 33.64], [-8.75, 12.96, 33.64], [-8.75, 12.97, 30.34], [-11.68, 11.96, 30.33], [-11.69, 11.99, 27.17], [-8.6, 12.8, 26.98], [-4.85, 10.97, 43.28], [-7.77, 9.98, 43.26], [-7.77, 9.99, 40.1], [-4.85, 10.98, 40.11], [-4.85, 10.98, 36.87], [-7.78, 9.98, 36.87], [-7.78, 9.98, 33.64], [-4.85, 10.98, 33.64], [-4.85, 10.98, 30.37], [-7.76, 10.02, 30.38], [-7.75, 9.9, 27.13], [-4.73, 11.09, 26.92], [-2.9, 5.02, 43.28], [-5.82, 4.02, 43.26], [-5.82, 4.03, 40.1], [-2.9, 5.02, 40.11], [-2.91, 5.02, 36.87], [-5.83, 4.02, 36.87], [-5.83, 4.02, 33.64], [-2.91, 5.02, 33.64], [-2.9, 5.02, 30.39], [-5.84, 4.03, 30.48], [-5.81, 4.05, 27.35], [-2.97, 4.87, 27.16], [0.99, 3.03, 43.28], [-1.93, 2.04, 43.26], [-1.93, 2.04, 40.1], [0.99, 3.04, 40.11], [0.99, 3.03, 36.87], [-1.93, 2.04, 36.87], [-1.93, 2.04, 33.64], [0.99, 3.03, 33.64], [0.98, 3.02, 30.34], [-1.92, 2.05, 30.47], [-1.98, 1.95, 27.28], [0.83, 3.13, 26.91], [-10.69, 8.99, 43.28], [-13.62, 8.0, 43.26], [-13.62, 8.0, 40.1], [-10.69, 8.99, 40.11], [-10.7, 8.99, 36.87], [-13.62, 8.0, 36.87], [-13.62, 8.0, 33.64], [-10.7, 8.99, 33.64], [-10.7, 8.99, 30.41], [-13.61, 8.0, 30.32], [-13.62, 7.97, 26.96], [-10.76, 8.99, 27.31], [-6.8, 7.0, 43.28], [-9.72, 6.01, 43.26], [-9.72, 6.01, 40.1], [-6.8, 7.01, 40.11], [-6.8, 7.0, 36.87], [-9.72, 6.01, 36.87], [-9.72, 6.01, 33.64], [-6.8, 7.0, 33.64], [-6.8, 7.03, 30.49], [-9.73, 5.98, 30.47], [-9.69, 6.08, 27.28], [-6.8, 7.07, 27.46]], "largest_force_eV_per_A": 0.051}, "run_times": ["structure search with the learned potential PET-MAD and D3 (236 atoms): 189 s on 16 vCPUs (AMD EPYC).", "r²SCAN+rVV10 potentials and edges of a bulk crystal in our DFT code, 2 runs (2 to 4 atoms): 5 to 8 s each on 16 vCPUs (AMD EPYC, Intel Xeon).", "HSE06 band edges of a bulk crystal in our DFT code (4 atoms): 19 s on 16 vCPUs (AMD EPYC).", "HSE06 band edges of a bulk crystal in our DFT code (2 atoms): 8 s on 16 vCPUs (AMD EPYC).", "r²SCAN+rVV10 relaxation of a slab in our DFT code, 3 runs (96 to 236 atoms): 44 to 953 s each on 16 vCPUs (AMD EPYC).", "r²SCAN+rVV10 single point of a slab in our DFT code (236 atoms): 319 s on 60 vCPUs (AMD EPYC).", "r²SCAN+rVV10 single point of a slab in our DFT code, 2 runs (96 to 140 atoms): 45 to 198 s each on 16 vCPUs (AMD EPYC)."]}